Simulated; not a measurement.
{"material": "I4₁md NbP(101) on F-43m BeS(110)", "family": "metals on semiconductors and insulators", "design": {"substrate": "BeS", "film": "NbP", "fit": 1}, "method": "One abrupt interface between two stoichiometric slabs in vacuum, at 0 K, with the film strained to the substrate. Indices are on the axes of each space group's standard setting. Each crystal was relaxed beforehand in r²SCAN+rVV10 in VASP. The learned potential PET-MAD ranked its faces and endings, and with D3 chose the arrangement, and but for magnetic metals and some other magnets set the film's thinning and inner displacements and each slab's far face, which DFT holds as they are. r²SCAN+rVV10 in our DFT code (PAW, 480 eV, dipole correction) relaxed up to 6 Å on each side of the interface, and the same atoms of each slab alone, for up to three pairs of endings. The values are those of the pair with the highest work of separation less the cost of its two cuts, which is the potential's less what the bare slabs gain in DFT. Band edges are those of the unstrained bulk crystals in HSE06, plus any spin–orbit shift from r²SCAN in VASP, lined up by the atoms' potentials in each slab's middle, and followed to the interface along any field there.", "check_against_measurements": {"summary": "The barriers were compared with published measurements on 249 pairs, whatever face was measured and with a pair's two barriers related by its measured gap, and were 0.45 eV off for electrons and 0.53 for holes (root mean square), with the largest misses on wide gaps. Their differences between two substrates under one metal beat predicting none, though for electrons only narrowly without the gaps of over 5 eV, but those between two metals on one substrate didn't: they were 0.44 eV off against 0.38, though 70% of those measured at 0.2 eV or more had the right sign. The works were compared with those of 62 pairs, mostly from liquid drops on ceramics or glass and then raised by 28% (the median by which the solid metals' calculated surface energies exceed their liquids' measured surface tensions), and were 0.76 J/m² too high on average, most of all on nitrides, SiC and diamond, and their differences were worse than predicting none (1.04 against 0.54 J/m²). The dipole is unchecked. Where two metals' barriers were calculated to differ by 0.65 eV or more, the measured difference was typically a third of that, so a ranking of metals is the calculation's, and may not hold in real contacts. The 25 electron barriers that were calculated at 0.6 eV or less, with 1.5 eV or more for holes, were 0.5 eV too low on average. About a fifth of the library was added after this comparison: most of its magnets, ordered alloys and semimetals, every crystal of over 24 atoms, and those with Pr, Nd or a noble gas. Eleven electron barriers with those metals, seven of them Cr's, were then 0.77 eV off, or 0.43 without Cr on BN, which was 2.2 eV too low. Three more were stopped unfinished.", "properties": {"electron barrier": {"bar": "missed, with an error in a change of substrate of 0.63 eV, against a bar of 0.40 and 1.31 for predicting no change", "least_change_taken_as_resolved": "0.65 eV"}, "hole barrier": {"bar": "missed, with an error in a change of substrate of 0.80 eV, against a bar of 0.40 and 1.71 for predicting no change", "least_change_taken_as_resolved": "0.8 eV"}}, "failed": {"a barrier's change between two metals on one substrate": "an error of 0.44 eV, against a bar of 0.40 and 0.38 for predicting no change", "work of separation": "an error in a change of 1.04 J/m², against a bar of 0.45 and 0.54 for predicting no change"}}, "known_limit": "Against measurements of liquid metals on crystals with a gap, this method's works of separation did worse than predicting no change. They are those of ideal, clean faces, and can be many times the measured ones, above all on diamond, SiC and nitrides. Our DFT code often warns that a k-mesh, which is shifted off Γ, lacks the crystal's symmetry. For 107 bulk crystals with that warning, the HSE06 gaps were within 0.1 eV of VASP's. Its effect on the slabs is untested.", "warnings": ["Nothing tests how far the two crystals would react in time, or whether this interface could be grown. Other faces, endings or oxygen contents can give very different values."], "substrate": {"formula": "BeS", "space_group": "F-43m", "lattice_lengths_A": [4.865, 4.865, 4.865], "face": "(110)", "cells_in_the_ending": 1, "outer_planes_before_relaxing": "BeS, BeS at 1.7 Å", "on_the_relaxed_bare_face": "each element's outermost atom lies at a depth of 0.0 Å for S and 0.5 Å for Be", "hse06_gap_eV": 4.08, "r2scan_rvv10_gap_without_spin_orbit_coupling_eV": 3.53, "spin_orbit_coupling_included": false, "bare_ionisation_energy_eV": 7.18, "bare_electron_affinity_eV": 3.1}, "film": {"formula": "NbP", "space_group": "I4_1md", "lattice_lengths_A": [3.334, 3.334, 11.399], "face": "(101)", "cells_in_the_ending": 1, "outer_planes_before_relaxing": "P, Nb at 0.5 Å, Nb at 1.3 Å, P at 2.4 Å", "on_the_relaxed_bare_face": "each element's outermost atom lies at a depth of 0.0 Å for P and 0.5 Å for Nb", "note": "The lattice lengths are the unstrained crystal's, and the bare levels the strained film's.", "bare_work_function_eV": 4.51}, "fit": "5 cells of NbP(101) on 6 of BeS(110), with [1-5-1] along [1-1-4], in 100.4 Å² and 212 atoms; the film is strained by +1.1% and +0.3% in the plane and −0.5% along its normal", "values": {"electron_barrier_eV": 1.19, "hole_barrier_eV": 2.89, "work_of_separation_J_per_m2": 0.63, "shortest_distance_across_A": 2.1, "interface_dipole_eV": 0.23}, "standard_errors": {}, "definitions": {"electron_barrier_eV": "The substrate's conduction edge less the Fermi level.", "hole_barrier_eV": "The Fermi level less the substrate's valence edge.", "work_of_separation_J_per_m2": "The energy to part the interface into two relaxed slabs, with the film still strained.", "shortest_distance_across_A": "The shortest distance between an atom of the substrate and one of the film.", "interface_dipole_eV": "How far joining raises the film's levels against the substrate's, from where a common vacuum level puts them."}, "search": ["the learned potential PET-MAD, with D3's dispersion, relaxed 32 placings of 2 pairs of endings, and has a work of separation of 0.84 J/m² for this one", "BeS ends, before relaxing and in one cell of its face, in BeS, BeS at 1.7 Å", "NbP ends, before relaxing and in one cell of its face, in P, Nb at 0.5 Å, Nb at 1.3 Å, P at 2.4 Å"], "other_endings": ["in the same DFT with NbP ending in P, P at 0.8 Å, Nb at 1.3 Å, Nb at 2.1 Å, which ranks 0.26 J/m² behind: electron barrier 1.95 eV, hole barrier 2.13 eV, dipole +0.44 eV and work of separation 0.54 J/m², with a bare work function of 5.49 eV for NbP and P–Be nearest across (its joined cell's furthest atom, of S, moved 0.41 Å)"], "bonding": "shortest distance across 2.10 Å (P–Be, the film's atom first); contacts within 1.17 times their covalent radii and 0.7 Å of both atoms' shortest: P–Be 3.0 per nm² at 2.10–2.30 Å, P–S 2.0 per nm² at 2.27–2.29 Å, Nb–S 7.0 per nm² at 2.56–3.01 Å, Nb–Be 4.0 per nm² at 2.56–3.03 Å", "structure": {"cell_A": [[3.44, 9.729, 0.0], [-10.32, 0.0, 0.0], [0.0, 0.0, 44.8]], "symbols": "Be S Be S Be S Be S Be S Be S Be S Be S Be S Be S Be S Be S Be S Be S Be S Be S Be S Be S Be S Be S Be S Be S Be S Be S Be S Be S Be S Be S Be S Be S Be S Be S Be S Be S Be S Be S Be S Be S Be S Be S Be S Be S Be S Be S Be S Be S Be S Be S Be S Be S Be S Be S Be S Be S Be S Be S Be S Be S Be S Be S Be S Be S Be S Be S Be S Be S P Nb Nb P P Nb Nb P P Nb Nb P P Nb Nb P P Nb Nb P P Nb Nb P P Nb Nb P P Nb Nb P P Nb Nb P P Nb Nb P P Nb Nb P P Nb Nb P P Nb Nb P P Nb Nb P P Nb Nb P P Nb Nb P P Nb Nb P P Nb Nb P P Nb Nb P P Nb Nb P", "substrate_atoms": 132, "positions_from_the_learned_potential_A": [[-3.44, 9.39, 7.45], [-5.16, 3.59, 6.96], [-5.16, 2.43, 8.71], [-6.88, 1.22, 8.77], [-3.44, 9.73, 10.5], [-5.16, 3.64, 10.47], [-5.16, 2.43, 12.19], [-6.88, 1.22, 12.19], [-6.88, 0.0, 13.91], [-5.16, 3.65, 13.91], [-5.16, 2.43, 15.63], [-6.88, 1.22, 15.63], [-6.88, 0.0, 17.35], [-5.16, 3.65, 17.35], [-5.16, 2.43, 19.07], [-6.88, 1.22, 19.07], [-3.42, 9.71, 20.76], [-5.18, 3.73, 20.77], [-5.16, 2.26, 22.11], [-6.8, 1.21, 22.52], [-6.59, 0.04, 24.29], [-5.14, 4.04, 24.99], [-6.88, 4.53, 7.45], [-5.16, 8.45, 6.96], [-5.16, 7.3, 8.71], [-6.88, 6.08, 8.77], [-6.88, 4.86, 10.5], [-5.16, 8.51, 10.47], [-5.16, 7.3, 12.19], [-6.88, 6.08, 12.19], [-6.88, 4.86, 13.91], [-5.16, 8.51, 13.91], [-5.16, 7.3, 15.63], [-6.88, 6.08, 15.63], [-6.88, 4.86, 17.35], [-5.16, 8.51, 17.35], [-5.16, 7.3, 19.07], [-6.88, 6.08, 19.07], [-6.92, 4.91, 20.79], [-5.17, 8.54, 20.79], [-5.14, 7.35, 22.51], [-6.89, 6.16, 22.54], [-6.9, 5.12, 24.27], [-5.12, 8.8, 24.06], [-0.0, 9.39, 7.45], [-1.72, 3.59, 6.96], [-1.72, 2.43, 8.71], [-3.44, 1.22, 8.77], [0.0, 9.73, 10.5], [-1.72, 3.64, 10.47], [-1.72, 2.43, 12.19], [-3.44, 1.22, 12.19], [-3.44, 0.0, 13.91], [-1.72, 3.65, 13.91], [-1.72, 2.43, 15.63], [-3.44, 1.22, 15.63], [-3.44, 0.0, 17.35], [-1.72, 3.65, 17.35], [-1.72, 2.43, 19.07], [-3.44, 1.22, 19.07], [-0.0, 9.7, 20.74], [-1.72, 3.68, 20.76], [-1.75, 2.41, 22.39], [-3.47, 1.25, 22.44], [-0.25, 9.72, 24.07], [-1.86, 3.66, 24.05], [-3.44, 4.53, 7.45], [-1.72, 8.45, 6.96], [-1.72, 7.3, 8.71], [-3.44, 6.08, 8.77], [-3.44, 4.86, 10.5], [-1.72, 8.51, 10.47], [-1.72, 7.3, 12.19], [-3.44, 6.08, 12.19], [-3.44, 4.86, 13.91], [-1.72, 8.51, 13.91], [-1.72, 7.3, 15.63], [-3.44, 6.08, 15.63], [-3.44, 4.86, 17.35], [-1.72, 8.51, 17.35], [-1.72, 7.3, 19.07], [-3.44, 6.08, 19.07], [-3.43, 4.89, 20.78], [-1.72, 8.48, 20.77], [-1.73, 7.14, 22.36], [-3.5, 6.06, 22.53], [-3.29, 5.14, 24.43], [-1.72, 8.3, 24.01], [-6.88, 9.39, 7.45], [-8.6, 3.59, 6.96], [-8.6, 2.43, 8.71], [0.0, 1.22, 8.77], [-6.88, 9.73, 10.5], [-8.6, 3.64, 10.47], [-8.6, 2.43, 12.19], [0.0, 1.22, 12.19], [-10.32, 0.0, 13.91], [-8.6, 3.65, 13.91], [-8.6, 2.43, 15.63], [0.0, 1.22, 15.63], [-10.32, 0.0, 17.35], [-8.6, 3.65, 17.35], [-8.6, 2.43, 19.07], [0.0, 1.22, 19.07], [-0.01, 0.02, 20.8], [-8.58, 3.64, 20.8], [-8.53, 2.36, 22.45], [-0.01, 1.26, 22.55], [-0.11, 0.13, 24.38], [-8.48, 3.45, 24.19], [-0.0, 4.53, 7.45], [1.72, 8.45, 6.96], [1.72, 7.3, 8.71], [0.0, 6.08, 8.77], [0.0, 4.86, 10.5], [1.72, 8.51, 10.47], [1.72, 7.3, 12.19], [0.0, 6.08, 12.19], [0.0, 4.86, 13.91], [1.72, 8.51, 13.91], [1.72, 7.3, 15.63], [0.0, 6.08, 15.63], [0.0, 4.86, 17.35], [1.72, 8.51, 17.35], [1.72, 7.3, 19.07], [0.0, 6.08, 19.07], [0.03, 4.86, 20.77], [1.72, 8.51, 20.82], [1.66, 7.35, 22.57], [0.03, 6.02, 22.52], [0.06, 4.63, 24.11], [1.57, 8.7, 24.26], [-4.49, 8.92, 37.84], [-1.22, 1.4, 36.64], [-6.17, 8.4, 36.0], [-9.32, 1.17, 35.51], [-4.03, 8.29, 34.62], [-0.62, 0.55, 33.6], [-5.66, 7.67, 32.79], [-8.78, 0.41, 32.28], [-3.48, 7.51, 31.47], [3.36, 9.52, 30.41], [-5.11, 6.89, 29.62], [-4.8, 9.37, 29.09], [-0.85, 0.94, 28.25], [-6.47, 8.75, 27.29], [0.41, 2.3, 26.47], [-4.29, 8.48, 26.11], [-5.18, 1.14, 37.84], [-8.79, 3.34, 36.64], [-6.86, 0.61, 36.0], [-6.56, 3.12, 35.51], [-4.72, 0.51, 34.62], [-8.19, 2.5, 33.6], [-2.91, 9.62, 32.79], [-6.03, 2.35, 32.28], [-0.73, 9.46, 31.47], [-7.64, 1.73, 30.42], [-2.36, 8.85, 29.6], [-5.47, 1.58, 29.08], [-8.41, 2.79, 28.3], [-7.04, 0.92, 27.24], [-7.34, 4.13, 26.53], [-4.87, 0.8, 25.9], [-2.43, 3.08, 37.84], [-6.03, 5.29, 36.64], [-4.11, 2.56, 36.0], [-3.81, 5.06, 35.51], [-1.97, 2.45, 34.62], [-5.44, 4.44, 33.6], [-3.59, 1.83, 32.79], [-3.27, 4.3, 32.28], [-1.42, 1.67, 31.47], [-4.89, 3.66, 30.43], [-3.03, 1.06, 29.6], [-2.74, 3.51, 29.12], [-5.7, 4.74, 28.35], [-4.36, 2.9, 27.22], [-4.62, 6.03, 26.56], [-2.05, 2.69, 26.08], [-7.25, 6.97, 37.84], [-0.53, 9.18, 36.64], [1.4, 6.45, 36.0], [1.69, 8.96, 35.51], [-6.78, 6.34, 34.62], [0.06, 8.34, 33.6], [1.91, 5.73, 32.79], [2.23, 8.19, 32.28], [-6.23, 5.57, 31.47], [0.61, 7.58, 30.42], [-7.87, 4.94, 29.61], [-7.53, 7.42, 29.14], [-0.19, 8.72, 28.27], [1.18, 6.87, 27.34], [-2.41, 0.22, 26.46], [-7.01, 6.55, 26.02], [0.32, 5.03, 37.84], [-3.28, 7.23, 36.64], [-1.36, 4.51, 36.0], [-1.06, 7.01, 35.51], [0.78, 4.4, 34.62], [-2.69, 6.39, 33.6], [-0.84, 3.78, 32.79], [-0.52, 6.24, 32.28], [-8.99, 3.62, 31.47], [-2.15, 5.62, 30.42], [-0.28, 3.0, 29.6], [0.01, 5.48, 29.12], [-2.98, 6.75, 28.31], [-1.69, 4.89, 27.34], [-1.85, 8.04, 26.53], [0.44, 4.88, 26.16]], "relaxed_positions_A": [[-3.44, 9.39, 7.45], [-5.16, 3.59, 6.96], [-5.16, 2.43, 8.71], [-6.88, 1.22, 8.77], [-3.44, 9.73, 10.5], [-5.16, 3.64, 10.47], [-5.16, 2.43, 12.19], [-6.88, 1.22, 12.19], [-6.88, 0.0, 13.91], [-5.16, 3.65, 13.91], [-5.16, 2.43, 15.63], [-6.88, 1.22, 15.63], [-6.88, 0.0, 17.35], [-5.16, 3.65, 17.35], [-5.16, 2.43, 19.07], [-6.88, 1.22, 19.07], [-3.43, 9.7, 20.78], [-5.18, 3.72, 20.77], [-5.16, 2.29, 22.18], [-6.81, 1.22, 22.5], [-6.64, 0.04, 24.28], [-5.13, 4.02, 25.01], [-6.88, 4.53, 7.45], [-5.16, 8.45, 6.96], [-5.16, 7.3, 8.71], [-6.88, 6.08, 8.77], [-6.88, 4.86, 10.5], [-5.16, 8.51, 10.47], [-5.16, 7.3, 12.19], [-6.88, 6.08, 12.19], [-6.88, 4.86, 13.91], [-5.16, 8.51, 13.91], [-5.16, 7.3, 15.63], [-6.88, 6.08, 15.63], [-6.88, 4.86, 17.35], [-5.16, 8.51, 17.35], [-5.16, 7.3, 19.07], [-6.88, 6.08, 19.07], [-6.92, 4.91, 20.81], [-5.17, 8.53, 20.79], [-5.15, 7.36, 22.53], [-6.9, 6.16, 22.53], [-6.92, 5.13, 24.29], [-5.14, 8.77, 24.09], [-0.0, 9.39, 7.45], [-1.72, 3.59, 6.96], [-1.72, 2.43, 8.71], [-3.44, 1.22, 8.77], [0.0, 9.73, 10.5], [-1.72, 3.64, 10.47], [-1.72, 2.43, 12.19], [-3.44, 1.22, 12.19], [-3.44, 0.0, 13.91], [-1.72, 3.65, 13.91], [-1.72, 2.43, 15.63], [-3.44, 1.22, 15.63], [-3.44, 0.0, 17.35], [-1.72, 3.65, 17.35], [-1.72, 2.43, 19.07], [-3.44, 1.22, 19.07], [-0.01, 9.7, 20.76], [-1.72, 3.67, 20.76], [-1.74, 2.43, 22.43], [-3.47, 1.26, 22.44], [-0.27, 9.74, 24.09], [-1.85, 3.68, 24.09], [-3.44, 4.53, 7.45], [-1.72, 8.45, 6.96], [-1.72, 7.3, 8.71], [-3.44, 6.08, 8.77], [-3.44, 4.86, 10.5], [-1.72, 8.51, 10.47], [-1.72, 7.3, 12.19], [-3.44, 6.08, 12.19], [-3.44, 4.86, 13.91], [-1.72, 8.51, 13.91], [-1.72, 7.3, 15.63], [-3.44, 6.08, 15.63], [-3.44, 4.86, 17.35], [-1.72, 8.51, 17.35], [-1.72, 7.3, 19.07], [-3.44, 6.08, 19.07], [-3.44, 4.88, 20.8], [-1.72, 8.48, 20.76], [-1.74, 7.15, 22.4], [-3.5, 6.06, 22.54], [-3.3, 5.12, 24.45], [-1.74, 8.33, 24.02], [-6.88, 9.39, 7.45], [-8.6, 3.59, 6.96], [-8.6, 2.43, 8.71], [0.0, 1.22, 8.77], [-6.88, 9.73, 10.5], [-8.6, 3.64, 10.47], [-8.6, 2.43, 12.19], [0.0, 1.22, 12.19], [-10.32, 0.0, 13.91], [-8.6, 3.65, 13.91], [-8.6, 2.43, 15.63], [0.0, 1.22, 15.63], [-10.32, 0.0, 17.35], [-8.6, 3.65, 17.35], [-8.6, 2.43, 19.07], [0.0, 1.22, 19.07], [-0.02, 0.02, 20.83], [-8.59, 3.64, 20.78], [-8.55, 2.38, 22.46], [-0.02, 1.26, 22.55], [-0.09, 0.15, 24.43], [-8.5, 3.49, 24.18], [-0.0, 4.53, 7.45], [1.72, 8.45, 6.96], [1.72, 7.3, 8.71], [0.0, 6.08, 8.77], [0.0, 4.86, 10.5], [1.72, 8.51, 10.47], [1.72, 7.3, 12.19], [0.0, 6.08, 12.19], [0.0, 4.86, 13.91], [1.72, 8.51, 13.91], [1.72, 7.3, 15.63], [0.0, 6.08, 15.63], [0.0, 4.86, 17.35], [1.72, 8.51, 17.35], [1.72, 7.3, 19.07], [0.0, 6.08, 19.07], [0.02, 4.86, 20.79], [1.71, 8.51, 20.81], [1.66, 7.37, 22.61], [0.02, 6.03, 22.53], [0.08, 4.65, 24.14], [1.58, 8.74, 24.25], [-4.47, 8.86, 37.91], [-1.19, 1.34, 36.71], [-6.15, 8.34, 36.07], [-9.29, 1.11, 35.58], [-4.01, 8.23, 34.69], [-0.6, 0.49, 33.67], [-5.63, 7.61, 32.86], [-8.75, 0.35, 32.35], [-3.46, 7.45, 31.55], [3.38, 9.48, 30.47], [-5.1, 6.84, 29.69], [-4.77, 9.32, 29.16], [-0.83, 0.89, 28.29], [-6.43, 8.7, 27.35], [0.4, 2.27, 26.53], [-4.26, 8.47, 26.16], [-5.16, 1.08, 37.91], [-8.76, 3.28, 36.71], [-6.83, 0.55, 36.07], [-6.54, 3.06, 35.58], [-4.69, 0.45, 34.69], [-8.16, 2.44, 33.67], [-2.88, 9.56, 32.86], [-6.0, 2.29, 32.35], [-0.7, 9.4, 31.55], [-7.62, 1.68, 30.49], [-2.34, 8.8, 29.68], [-5.43, 1.52, 29.15], [-8.38, 2.73, 28.36], [-7.02, 0.86, 27.29], [-7.34, 4.09, 26.6], [-4.86, 0.77, 25.94], [-2.4, 3.02, 37.91], [-6.01, 5.23, 36.71], [-4.08, 2.5, 36.07], [-3.79, 5.0, 35.58], [-1.94, 2.39, 34.69], [-5.41, 4.38, 33.67], [-3.57, 1.77, 32.86], [-3.25, 4.24, 32.35], [-1.39, 1.61, 31.55], [-4.88, 3.61, 30.49], [-3.01, 1.0, 29.68], [-2.72, 3.45, 29.18], [-5.68, 4.7, 28.39], [-4.33, 2.87, 27.28], [-4.62, 6.02, 26.59], [-2.04, 2.62, 26.11], [-7.22, 6.91, 37.91], [-0.5, 9.12, 36.71], [1.42, 6.39, 36.07], [1.72, 8.9, 35.58], [-6.76, 6.28, 34.69], [0.09, 8.28, 33.67], [1.94, 5.67, 32.86], [2.26, 8.13, 32.35], [-6.21, 5.51, 31.55], [0.62, 7.53, 30.48], [-7.84, 4.88, 29.69], [-7.52, 7.37, 29.2], [-0.19, 8.66, 28.32], [1.19, 6.79, 27.38], [-2.44, 0.16, 26.51], [-7.02, 6.52, 26.02], [0.35, 4.97, 37.91], [-3.26, 7.17, 36.71], [-1.33, 4.45, 36.07], [-1.03, 6.95, 35.58], [0.81, 4.34, 34.69], [-2.66, 6.33, 33.67], [-0.82, 3.72, 32.86], [-0.5, 6.18, 32.35], [-8.96, 3.56, 31.55], [-2.14, 5.57, 30.49], [-0.26, 2.94, 29.68], [0.03, 5.42, 29.19], [-2.96, 6.7, 28.35], [-1.65, 4.82, 27.41], [-1.84, 7.99, 26.56], [0.46, 4.84, 26.2]], "largest_force_eV_per_A": 0.061}, "run_times": ["structure search with the learned potential PET-MAD and D3 (212 atoms): 477 s on 16 vCPUs (AMD EPYC).", "r²SCAN+rVV10 potentials and edges of a bulk crystal in our DFT code (2 atoms): 4 s on 16 vCPUs (AMD EPYC).", "HSE06 band edges of a bulk crystal in our DFT code (2 atoms): 6 s on 16 vCPUs (AMD EPYC).", "r²SCAN+rVV10 relaxation of a slab in our DFT code, 5 runs (80 to 212 atoms): 66 to 710 s each on 16 vCPUs (AMD EPYC, Intel Xeon).", "r²SCAN+rVV10 single point of a slab in our DFT code, 2 runs (212 atoms): 184 to 287 s each on 60 vCPUs (Intel Xeon).", "r²SCAN+rVV10 single point of a slab in our DFT code, 3 runs (80 to 132 atoms): 76 to 157 s each on 16 vCPUs (AMD EPYC, Intel Xeon)."]}